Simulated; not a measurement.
{"material": "P6₃/mmc Dy(10-11) on F-43m InSb(110)", "family": "metals on semiconductors and insulators", "design": {"substrate": "InSb", "film": "Dy", "fit": 1}, "method": "One abrupt interface between two stoichiometric slabs in vacuum, at 0 K, with the film strained to the substrate. Indices are on the axes of each space group's standard setting. Each crystal was relaxed beforehand in r²SCAN+rVV10 in VASP. The learned potential PET-MAD ranked its faces and endings, and with D3 chose the arrangement, and but for magnetic metals and some other magnets set the film's thinning and inner displacements and each slab's far face, which DFT holds as they are. r²SCAN+rVV10 in our DFT code (PAW, 480 eV, dipole correction) relaxed up to 6 Å on each side of the interface, and the same atoms of each slab alone, for up to three pairs of endings. The values are those of the pair with the highest work of separation less the cost of its two cuts, which is the potential's less what the bare slabs gain in DFT. Band edges are those of the unstrained bulk crystals in HSE06, plus any spin–orbit shift from r²SCAN in VASP, lined up by the atoms' potentials in each slab's middle, and followed to the interface along any field there.", "check_against_measurements": {"summary": "The barriers were compared with published measurements on 249 pairs, whatever face was measured and with a pair's two barriers related by its measured gap, and were 0.45 eV off for electrons and 0.53 for holes (root mean square), with the largest misses on wide gaps. Their differences between two substrates under one metal beat predicting none, though for electrons only narrowly without the gaps of over 5 eV, but those between two metals on one substrate didn't: they were 0.44 eV off against 0.38, though 70% of those measured at 0.2 eV or more had the right sign. The works were compared with those of 62 pairs, mostly from liquid drops on ceramics or glass and then raised by 28% (the median by which the solid metals' calculated surface energies exceed their liquids' measured surface tensions), and were 0.76 J/m² too high on average, most of all on nitrides, SiC and diamond, and their differences were worse than predicting none (1.04 against 0.54 J/m²). The dipole is unchecked. Where two metals' barriers were calculated to differ by 0.65 eV or more, the measured difference was typically a third of that, so a ranking of metals is the calculation's, and may not hold in real contacts. The 25 electron barriers that were calculated at 0.6 eV or less, with 1.5 eV or more for holes, were 0.5 eV too low on average. About a fifth of the library was added after this comparison: most of its magnets, ordered alloys and semimetals, every crystal of over 24 atoms, and those with Pr, Nd or a noble gas. Eleven electron barriers with those metals, seven of them Cr's, were then 0.77 eV off, or 0.43 without Cr on BN, which was 2.2 eV too low. Three more were stopped unfinished.", "properties": {"electron barrier": {"bar": "missed, with an error in a change of substrate of 0.63 eV, against a bar of 0.40 and 1.31 for predicting no change", "least_change_taken_as_resolved": "0.65 eV"}, "hole barrier": {"bar": "missed, with an error in a change of substrate of 0.80 eV, against a bar of 0.40 and 1.71 for predicting no change", "least_change_taken_as_resolved": "0.8 eV"}}, "failed": {"a barrier's change between two metals on one substrate": "an error of 0.44 eV, against a bar of 0.40 and 0.38 for predicting no change", "work of separation": "an error in a change of 1.04 J/m², against a bar of 0.45 and 0.54 for predicting no change"}}, "known_limit": "Against measurements of liquid metals on crystals with a gap, this method's works of separation did worse than predicting no change. They are those of ideal, clean faces, and can be many times the measured ones, above all on diamond, SiC and nitrides. Where our DFT code holds a lanthanide's 4f shell in the core, it uses pslibrary's PAW files with an added f projector. That projector was set by agreement with VASP, so a repeat in VASP isn't wholly independent. Our DFT code often warns that a k-mesh, which is shifted off Γ, lacks the crystal's symmetry. For 107 bulk crystals with that warning, the HSE06 gaps were within 0.1 eV of VASP's. Its effect on the slabs is untested.", "warnings": ["The 4f electrons of Dy are held in the core, as for a trivalent atom, by pslibrary's PAW files with an added f projector that was set by agreement with VASP.", "Nothing tests how far the two crystals would react in time, or whether this interface could be grown. Other faces, endings or oxygen contents can give very different values."], "caution": "Some of these results are doubtful; see the notes after them.", "substrate": {"formula": "InSb", "space_group": "F-43m", "lattice_lengths_A": [6.528, 6.528, 6.528], "face": "(110)", "cells_in_the_ending": 1, "outer_planes_before_relaxing": "InSb, InSb at 2.3 Å", "on_the_relaxed_bare_face": "each element's outermost atom lies at a depth of 0.0 Å for Sb and 0.8 Å for In", "hse06_gap_eV": 0.09, "r2scan_rvv10_gap_without_spin_orbit_coupling_eV": 0.09, "spin_orbit_coupling_included": true, "bare_ionisation_energy_eV": 4.59, "bare_electron_affinity_eV": 4.5}, "film": {"formula": "Dy", "space_group": "P6_3/mmc", "lattice_lengths_A": [3.62, 3.62, 5.563], "face": "(10-11)", "cells_in_the_ending": 1, "outer_planes_before_relaxing": "Dy, Dy at 0.5 Å, Dy at 2.7 Å", "note": "The lattice lengths are the unstrained crystal's, and the bare levels the strained film's.", "bare_work_function_eV": 3.22}, "fit": "5 cells of Dy(10-11) on 4 of InSb(110), with [4-51-3] along [1-1-1], in 120.5 Å² and 130 atoms; the film is strained by +2.2% and +2.0% in the plane and −1.5% along its normal", "values": {"electron_barrier_eV": -0.29, "hole_barrier_eV": 0.38, "work_of_separation_J_per_m2": 1.91, "shortest_distance_across_A": 2.98, "interface_dipole_eV": -0.99}, "standard_errors": {"electron_barrier_eV": 0.29, "hole_barrier_eV": 0.29, "interface_dipole_eV": 0.29}, "definitions": {"electron_barrier_eV": "The substrate's conduction edge less the Fermi level.", "hole_barrier_eV": "The Fermi level less the substrate's valence edge.", "work_of_separation_J_per_m2": "The energy to part the interface into two relaxed slabs, with the film still strained.", "shortest_distance_across_A": "The shortest distance between an atom of the substrate and one of the film.", "interface_dipole_eV": "How far joining raises the film's levels against the substrate's, from where a common vacuum level puts them.", "standard_errors": "Rough allowances for tied endings, a field in a slab, charge in r²SCAN's bands or a semimetal's gap on the k-mesh. They aren't statistical, and leave out the method's own error."}, "search": ["the learned potential PET-MAD, with D3's dispersion, relaxed 32 placings, and has a work of separation of 1.97 J/m² for this one", "InSb ends, before relaxing and in one cell of its face, in InSb, InSb at 2.3 Å", "Dy ends, before relaxing and in one cell of its face, in Dy, Dy at 0.5 Å, Dy at 2.7 Å", "the potential has no spin, and was given Y in place of Dy"], "other_endings": [], "bonding": "shortest distance across 2.98 Å (Dy–In, the film's atom first); contacts within 1.17 times their covalent radii and 0.7 Å of both atoms' shortest: Dy–In 9.1 per nm² at 2.98–3.65 Å, Dy–Sb 11.6 per nm² at 3.03–3.67 Å", "structure": {"cell_A": [[9.231, 6.528, 0.0], [-9.231, 6.528, 0.0], [0.0, 0.0, 48.0]], "symbols": "In Sb In Sb In Sb In Sb In Sb In Sb In Sb In Sb In Sb In Sb In Sb In Sb In Sb In Sb In Sb In Sb In Sb In Sb In Sb In Sb In Sb In Sb In Sb In Sb In Sb In Sb In Sb In Sb In Sb In Sb In Sb In Sb In Sb In Sb In Sb In Sb In Sb In Sb In Sb In Sb Dy Dy Dy Dy Dy Dy Dy Dy Dy Dy Dy Dy Dy Dy Dy Dy Dy Dy Dy Dy Dy Dy Dy Dy Dy Dy Dy Dy Dy Dy Dy Dy Dy Dy Dy Dy Dy Dy Dy Dy Dy Dy Dy Dy Dy Dy Dy Dy Dy Dy", "substrate_atoms": 80, "positions_from_the_learned_potential_A": [[-2.31, 10.26, 7.54], [4.62, 5.1, 6.73], [-4.61, 6.47, 9.23], [-2.3, 8.11, 9.32], [-2.31, 9.79, 11.6], [4.62, 4.9, 11.6], [-4.62, 6.53, 13.9], [-2.31, 8.16, 13.9], [-2.31, 9.79, 16.21], [4.62, 4.9, 16.21], [-4.62, 6.53, 18.52], [-2.31, 8.16, 18.52], [-2.31, 9.79, 20.83], [4.62, 4.9, 20.83], [-4.62, 6.53, 23.14], [-2.31, 8.16, 23.14], [-2.19, 9.71, 25.5], [4.72, 4.84, 25.35], [-4.64, 6.57, 27.85], [-1.96, 8.34, 28.07], [2.3, 3.73, 7.54], [0.0, 5.1, 6.73], [0.01, 13.0, 9.23], [-6.92, 8.11, 9.32], [2.31, 3.26, 11.6], [0.0, 4.9, 11.6], [0.0, 0.0, 13.9], [2.31, 1.63, 13.9], [2.31, 3.26, 16.21], [0.0, 4.9, 16.21], [0.0, 0.0, 18.52], [-6.92, 8.16, 18.52], [2.31, 3.26, 20.83], [0.0, 4.9, 20.83], [0.0, 0.0, 23.14], [2.31, 1.63, 23.14], [2.31, 3.4, 25.26], [-0.09, 4.83, 25.33], [0.03, 0.08, 27.84], [2.33, 1.97, 27.66], [2.3, 10.26, 7.54], [0.0, 11.63, 6.73], [0.01, 6.47, 9.23], [2.31, 8.11, 9.32], [2.31, 9.79, 11.6], [0.0, 11.42, 11.6], [0.0, 6.53, 13.9], [2.31, 8.16, 13.9], [2.31, 9.79, 16.21], [0.0, 11.42, 16.21], [0.0, 6.53, 18.52], [2.31, 8.16, 18.52], [2.31, 9.79, 20.83], [0.0, 11.42, 20.83], [0.0, 6.53, 23.14], [2.31, 8.16, 23.14], [2.3, 9.73, 25.55], [0.03, 11.47, 25.52], [0.1, 6.07, 27.79], [2.28, 8.28, 28.15], [-2.31, 3.73, 7.54], [-4.62, 5.1, 6.73], [4.62, 6.47, 9.23], [6.93, 8.11, 9.32], [-2.31, 3.26, 11.6], [-4.62, 4.9, 11.6], [4.62, 6.53, 13.9], [-2.31, 1.63, 13.9], [-2.31, 3.26, 16.21], [-4.62, 4.9, 16.21], [4.62, 6.53, 18.52], [6.92, 8.16, 18.52], [-2.31, 3.26, 20.83], [-4.62, 4.9, 20.83], [4.62, 6.53, 23.14], [-2.31, 1.63, 23.14], [-2.43, 3.19, 25.49], [-4.66, 4.94, 25.51], [4.51, 6.08, 27.8], [6.53, 8.37, 28.04], [2.26, 7.41, 41.27], [2.26, 10.95, 40.83], [4.11, 8.93, 38.7], [-5.12, 5.92, 38.2], [2.26, 10.48, 35.91], [4.11, 7.49, 35.44], [-5.16, 5.47, 33.1], [2.26, 9.08, 32.71], [4.16, 7.08, 30.62], [-5.02, 3.9, 29.69], [5.96, 7.41, 41.27], [-3.27, 4.42, 40.83], [-1.43, 2.4, 38.7], [-1.43, 5.92, 38.2], [-3.28, 3.95, 35.91], [7.8, 7.49, 35.44], [-1.42, 5.49, 33.17], [-3.25, 2.55, 32.75], [7.79, 6.97, 30.57], [-1.35, 3.97, 29.96], [0.42, 0.89, 41.27], [0.42, 4.42, 40.83], [2.26, 2.4, 38.7], [2.26, 5.92, 38.2], [0.41, 3.95, 35.91], [-6.97, 7.49, 35.44], [2.26, 5.52, 33.16], [0.44, 2.5, 32.69], [-6.96, 7.02, 30.31], [2.26, 4.17, 29.91], [-1.43, 7.41, 41.27], [-1.43, 10.95, 40.83], [0.42, 8.93, 38.7], [0.42, 12.45, 38.2], [-1.43, 10.48, 35.91], [0.41, 7.49, 35.44], [0.44, 11.99, 33.09], [-1.45, 9.08, 32.76], [0.36, 7.09, 30.6], [0.33, 10.44, 29.68], [-5.12, 7.41, 41.27], [4.11, 4.42, 40.83], [-3.28, 8.93, 38.7], [5.96, 5.92, 38.2], [4.11, 3.95, 35.91], [-3.28, 7.49, 35.44], [5.95, 5.49, 33.17], [-5.15, 9.03, 32.7], [-3.26, 6.96, 30.61], [-3.35, 10.47, 29.96]], "relaxed_positions_A": [[-2.31, 10.26, 7.54], [4.62, 5.1, 6.73], [-4.61, 6.47, 9.23], [-2.3, 8.11, 9.32], [-2.31, 9.79, 11.6], [4.62, 4.9, 11.6], [-4.62, 6.53, 13.9], [-2.31, 8.16, 13.9], [-2.31, 9.79, 16.21], [4.62, 4.9, 16.21], [-4.62, 6.53, 18.52], [-2.31, 8.16, 18.52], [-2.31, 9.79, 20.83], [4.62, 4.9, 20.83], [-4.62, 6.53, 23.14], [-2.31, 8.16, 23.14], [-2.18, 9.69, 25.53], [4.72, 4.84, 25.36], [-4.7, 6.52, 27.84], [-1.93, 8.43, 28.12], [2.3, 3.73, 7.54], [0.0, 5.1, 6.73], [0.01, 13.0, 9.23], [-6.92, 8.11, 9.32], [2.31, 3.26, 11.6], [0.0, 4.9, 11.6], [0.0, 0.0, 13.9], [2.31, 1.63, 13.9], [2.31, 3.26, 16.21], [0.0, 4.9, 16.21], [0.0, 0.0, 18.52], [-6.92, 8.16, 18.52], [2.31, 3.26, 20.83], [0.0, 4.9, 20.83], [0.0, 0.0, 23.14], [2.31, 1.63, 23.14], [2.31, 3.39, 25.29], [-0.1, 4.84, 25.35], [0.06, 0.01, 27.84], [2.31, 1.97, 27.68], [2.3, 10.26, 7.54], [0.0, 11.63, 6.73], [0.01, 6.47, 9.23], [2.31, 8.11, 9.32], [2.31, 9.79, 11.6], [0.0, 11.42, 11.6], [0.0, 6.53, 13.9], [2.31, 8.16, 13.9], [2.31, 9.79, 16.21], [0.0, 11.42, 16.21], [0.0, 6.53, 18.52], [2.31, 8.16, 18.52], [2.31, 9.79, 20.83], [0.0, 11.42, 20.83], [0.0, 6.53, 23.14], [2.31, 8.16, 23.14], [2.3, 9.71, 25.58], [0.04, 11.47, 25.49], [0.1, 6.1, 27.83], [2.29, 8.36, 28.19], [-2.31, 3.73, 7.54], [-4.62, 5.1, 6.73], [4.62, 6.47, 9.23], [6.93, 8.11, 9.32], [-2.31, 3.26, 11.6], [-4.62, 4.9, 11.6], [4.62, 6.53, 13.9], [-2.31, 1.63, 13.9], [-2.31, 3.26, 16.21], [-4.62, 4.9, 16.21], [4.62, 6.53, 18.52], [6.92, 8.16, 18.52], [-2.31, 3.26, 20.83], [-4.62, 4.9, 20.83], [4.62, 6.53, 23.14], [-2.31, 1.63, 23.14], [-2.44, 3.17, 25.52], [-4.66, 4.94, 25.48], [4.5, 6.11, 27.83], [6.52, 8.44, 28.11], [2.28, 7.37, 41.17], [2.28, 10.9, 40.73], [4.12, 8.88, 38.6], [-5.11, 5.88, 38.1], [2.27, 10.43, 35.81], [4.12, 7.44, 35.34], [-5.15, 5.43, 33.05], [2.27, 9.03, 32.71], [4.18, 7.12, 30.62], [-5.04, 3.94, 29.75], [5.97, 7.37, 41.17], [-3.26, 4.38, 40.73], [-1.42, 2.35, 38.6], [-1.42, 5.88, 38.1], [-3.27, 3.91, 35.81], [7.81, 7.44, 35.34], [-1.4, 5.49, 33.12], [-3.23, 2.53, 32.74], [7.81, 6.99, 30.56], [-1.34, 3.98, 30.02], [0.43, 0.84, 41.17], [0.43, 4.38, 40.73], [2.27, 2.35, 38.6], [2.28, 5.88, 38.1], [0.43, 3.91, 35.81], [-6.96, 7.44, 35.34], [2.27, 5.51, 33.11], [0.45, 2.47, 32.68], [-6.95, 7.04, 30.34], [2.27, 4.12, 30.0], [-1.42, 7.37, 41.17], [-1.42, 10.9, 40.73], [0.43, 8.88, 38.6], [0.43, 12.41, 38.1], [-1.42, 10.43, 35.81], [0.43, 7.44, 35.34], [0.46, 11.95, 33.05], [-1.46, 9.06, 32.74], [0.36, 7.13, 30.61], [0.37, 10.47, 29.74], [-5.11, 7.37, 41.17], [4.12, 4.38, 40.73], [-3.26, 8.88, 38.6], [5.97, 5.88, 38.1], [4.12, 3.91, 35.81], [-3.27, 7.44, 35.34], [5.95, 5.49, 33.12], [-5.14, 9.0, 32.69], [-3.27, 6.99, 30.57], [-3.34, 10.5, 30.02]], "largest_force_eV_per_A": 0.023}, "notes_on_the_results": {"warnings": ["r²SCAN inverts InSb's bands, at least with spin–orbit coupling, so its shifts are those of its p and s levels at Γ, which were told apart once beforehand. Its edges are less sure for that.", "The Fermi level has reached r²SCAN's own conduction band, whose carriers hold it back, so the barriers are less sure. The edges are read just behind the relaxed atoms.", "A negative barrier's size isn't reliable, since the edges were corrected after the charge had settled, and the k-mesh misses the band's extremum. It means that there is little or no barrier, and that the other is about the gap."]}, "run_times": ["structure search with the learned potential PET-MAD and D3 (130 atoms): 147 s on 16 vCPUs (Intel Xeon).", "r²SCAN+rVV10 potentials and edges of a bulk crystal in our DFT code (2 atoms): 5 s on 16 vCPUs (AMD EPYC).", "HSE06 band edges of a bulk crystal in our DFT code (2 atoms): 6 s on 16 vCPUs (AMD EPYC).", "r²SCAN+rVV10 relaxation of a slab in our DFT code, 3 runs (50 to 130 atoms): 96 to 477 s each on 16 vCPUs (AMD EPYC).", "r²SCAN+rVV10 single point of a slab in our DFT code (130 atoms): 788 s on 60 vCPUs (Intel Xeon).", "r²SCAN+rVV10 single point of a slab in our DFT code, 2 runs (50 to 80 atoms): 112 to 178 s each on 16 vCPUs (AMD EPYC)."]}